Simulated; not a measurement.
{"material": "P-1 Nb₂Se₉(001) on Fd-3m ZnFe₂O₄(100)", "family": "junctions of semiconductors and insulators", "design": {"substrate": "ZnFe2O4", "film": "Nb2Se9", "fit": 1}, "method": "One abrupt interface between two stoichiometric slabs in vacuum, at 0 K, with the film strained to the substrate. Indices are on the axes of each space group's standard setting. Each crystal was relaxed beforehand in r²SCAN+rVV10 in VASP. The learned potential PET-MAD ranked its faces and endings, and with D3 chose the arrangement, and but for magnetic metals and some other magnets set the film's thinning and inner displacements and each slab's far face, which DFT holds as they are. r²SCAN+rVV10 in our DFT code (PAW, 480 eV, dipole correction) relaxed up to 6 Å on each side of the interface, and the same atoms of each slab alone, for up to three pairs of endings. The values are those of the pair with the highest work of separation less the cost of its two cuts, which is the potential's less what the bare slabs gain in DFT. Band edges are those of the unstrained bulk crystals in HSE06, plus any spin–orbit shift from r²SCAN in VASP, lined up by the atoms' potentials in each slab's middle, and followed to the interface along any field there.", "check_against_measurements": {"summary": "The valence offsets were compared with published measurements on 103 pairs, whatever face was measured, and the conduction offsets on 40, many of them derived from measured gaps. They were 0.91 and 0.93 eV off (root mean square). Half of the valence offsets were within 0.38 eV, but 19 missed by over 1 eV, and the worst by 3.9 eV. Sorted afterwards, those with a face that is said to be made neutral by a partly filled plane, or with a warning of a field, did no better than predicting no change, and those with a gap of over 6 eV were about 1.2 eV off. The work and the dipole are unchecked. About a fifth of the library was added after this comparison: most of its magnets, ordered alloys and semimetals, every crystal of over 24 atoms, and those with Pr, Nd or a noble gas.", "properties": {"valence offset": {"bar": "missed, with a mean error in a change of 0.92 eV, against a bar of 0.35 and 1.76 for predicting no change", "least_change_taken_as_resolved": "0.95 eV"}, "conduction offset": {"bar": "missed, with a mean error in a change of 0.70 eV, against a bar of 0.35 and 1.42 for predicting no change", "least_change_taken_as_resolved": "0.95 eV"}}}, "known_limit": "Our DFT code often warns that a k-mesh, which is shifted off Γ, lacks the crystal's symmetry. For 107 bulk crystals with that warning, the HSE06 gaps were within 0.1 eV of VASP's. Its effect on the slabs is untested.", "warnings": ["HSE06 can miss a magnet's gap by over 1 eV. It makes those of iron(III)'s and chromium(III)'s oxides too wide, and those of manganese(II)'s compounds too narrow.", "Nothing tests how far the two crystals would react in time, or whether this interface could be grown. Other faces, endings or oxygen contents can give very different values."], "caution": "Some of these results are doubtful; see the notes after them.", "substrate": {"formula": "ZnFe2O4", "space_group": "Fd-3m", "lattice_lengths_A": [8.375, 8.375, 8.446], "face": "(100)", "cells_in_the_ending": 1, "outer_planes_before_relaxing": "FeO₂, Zn at 1.1 Å, Fe₂O₄ at 2.2 Å (the cut goes through a plane of Fe₂O₄, and leaves it partly filled, with FeO₂)", "on_the_relaxed_bare_face": "each element's outermost atom lies at a depth of 0.0 Å for O, 0.6 Å for Fe and 1.1 Å for Zn", "space_group_note": "The group is that without the spins. The cell was relaxed in a magnetic order of lower symmetry.", "hse06_gap_eV": 2.89, "r2scan_rvv10_gap_without_spin_orbit_coupling_eV": 0.92, "spin_orbit_coupling_included": false, "bare_ionisation_energy_eV": 8.06, "bare_electron_affinity_eV": 5.18}, "film": {"formula": "Nb2Se9", "space_group": "P-1", "lattice_lengths_A": [8.204, 8.385, 8.469], "face": "(001)", "cells_in_the_ending": 1, "outer_planes_before_relaxing": "Se₂, NbSe₂ at 2.3 Å (the cut goes through a plane of Se₄, and leaves it partly filled, with Se₂)", "on_the_relaxed_bare_face": "each element's outermost atom lies at a depth of 0.0 Å for Se and 2.0 Å for Nb", "note": "The lattice lengths are the unstrained crystal's, and the bare levels the strained film's.", "hse06_gap_eV": 1.49, "r2scan_rvv10_gap_without_spin_orbit_coupling_eV": 0.92, "spin_orbit_coupling_included": true, "bare_ionisation_energy_eV": 5.98, "bare_electron_affinity_eV": 4.49}, "fit": "1 cell of Nb₂Se₉(001) on 2 of ZnFe₂O₄(100), with [100] along [010], in 70.7 Å² and 220 atoms; the film is strained by +3.6% and −0.6% in the plane and −1.0% along its normal", "values": {"valence_offset_eV": 1.65, "conduction_offset_eV": 0.25, "work_of_separation_J_per_m2": 1.21, "shortest_distance_across_A": 1.96, "interface_dipole_eV": -0.44, "alignment": "staggered (type II), with the lower conduction edge in ZnFe₂O₄ and the higher valence edge in Nb₂Se₉"}, "standard_errors": {}, "definitions": {"valence_offset_eV": "The film's valence edge less the substrate's.", "conduction_offset_eV": "The film's conduction edge less the substrate's.", "work_of_separation_J_per_m2": "The energy to part the interface into two relaxed slabs, with the film still strained.", "shortest_distance_across_A": "The shortest distance between an atom of the substrate and one of the film.", "interface_dipole_eV": "How far joining raises the film's levels against the substrate's, from where a common vacuum level puts them."}, "search": ["the learned potential PET-MAD, with D3's dispersion, relaxed 64 placings of 2 pairs of endings, and has a work of separation of 1.05 J/m² for this one", "ZnFe₂O₄ ends, before relaxing and in one cell of its face, in FeO₂, Zn at 1.1 Å, Fe₂O₄ at 2.2 Å (the cut goes through a plane of Fe₂O₄, and leaves it partly filled, with FeO₂)", "Nb₂Se₉ ends, before relaxing and in one cell of its face, in Se₂, NbSe₂ at 2.3 Å (the cut goes through a plane of Se₄, and leaves it partly filled, with Se₂)", "the potential has no spin, and was given Ga in place of Fe"], "other_endings": ["in the same DFT with ZnFe₂O₄ ending in another arrangement of the same planes, which ranks 0.28 J/m² behind: valence offset +1.63 eV, conduction offset +0.24 eV, dipole −0.13 eV and work of separation 1.05 J/m², with a bare ionisation energy of 7.74 eV for ZnFe₂O₄ and Nb–O nearest across (its joined cell's furthest atom, of Se, moved 3.10 Å; less sure, for states deep in a bare slab's gap, a rearranged joined cell and a rearranged bare slab)"], "bonding": "shortest distance across 1.96 Å (Nb–O, the film's atom first); contacts within 1.17 times their covalent radii and 0.7 Å of both atoms' shortest: Nb–O 2.8 per nm² at 1.96–1.98 Å, Se–Fe 2.8 per nm² at 2.81–2.90 Å", "magnetism": ["bulk ZnFe₂O₄ is antiferromagnetic, with 4.1 µB on Fe, which came lowest from 2 collinear starts in VASP's r²SCAN before it was relaxed, by 27 meV for each magnetic atom; longer and non-collinear orders weren't tried, and the real crystal's may differ", "in our DFT code's spheres, which differ from VASP's, its magnetic atoms nearest the interface have 3.4 µB on Fe, against 2.3 to 3.3 µB on Fe at the bare face; inside the slab they have 3.9 µB on Fe", "ZnFe₂O₄'s cells are counted as magnetic ones, and its slab's moments needn't cancel", "ZnFe₂O₄'s edges leave out spin–orbit coupling", "with spins started as in the bulk, the joined cell has −0.1 µB, and its parts 2.3"], "moments_of_the_structures_atoms_bohr_magnetons": [0.25, 0.27, 3.25, 0.03, 0.03, 0.09, 3.78, -3.71, -0.11, 0.12, 0.0, -0.15, 0.16, 3.85, -3.83, -0.1, 0.11, 0.0, -0.11, 0.11, 3.87, -3.87, -0.11, 0.11, 0.0, -0.11, 0.11, 3.89, -3.89, -0.11, 0.11, -0.0, -0.11, 0.11, 3.89, -3.89, -0.11, 0.11, -0.0, -0.11, 0.11, 3.89, -3.89, -0.11, 0.11, 0.0, -0.11, 0.11, 3.89, -3.89, -0.1, 0.11, 0.0, -0.11, 0.11, 3.9, -3.88, -0.07, 0.11, 0.0, -0.06, 0.1, 3.87, -3.73, -0.07, 0.19, -0.0, -0.05, 0.12, 3.75, -3.55, -0.11, -0.07, -0.03, -3.4, -0.34, -0.35, 0.25, 0.27, 3.25, 0.03, 0.03, 0.09, 3.78, -3.71, -0.11, 0.12, 0.0, -0.15, 0.16, 3.85, -3.83, -0.1, 0.11, 0.0, -0.11, 0.11, 3.87, -3.87, -0.11, 0.11, 0.0, -0.11, 0.11, 3.89, -3.89, -0.11, 0.11, -0.0, -0.11, 0.11, 3.89, -3.89, -0.11, 0.11, -0.0, -0.11, 0.11, 3.89, -3.89, -0.11, 0.11, -0.0, -0.11, 0.11, 3.89, -3.89, -0.11, 0.11, -0.0, -0.09, 0.1, 3.89, -3.89, -0.11, 0.12, 0.0, -0.1, 0.11, 3.85, -3.88, -0.12, 0.09, -0.0, -0.12, 0.06, 3.75, -3.81, -0.04, -0.06, -0.01, -3.41, -0.14, -0.14, -0.11, -0.17, -0.01, -0.02, 0.03, -0.01, -0.03, -0.0, -0.11, -0.01, -0.0, 0.0, -0.0, -0.1, -0.01, 0.0, -0.0, -0.0, -0.0, -0.01, -0.0, 0.0, -0.0, -0.0, -0.0, 0.0, -0.0, -0.0, 0.0, 0.0, -0.0, -0.0, -0.0, 0.0, -0.0, -0.0, 0.0, -0.0, -0.0, -0.0, 0.0, -0.0, -0.0, 0.0, 0.0, -0.0, -0.0, -0.0, -0.0, -0.0, -0.0, 0.0, -0.0, -0.0, -0.0, -0.0, -0.01, 0.0, -0.0, -0.01, -0.01, -0.01, -0.0, 0.0, -0.07, 0.05], "structure": {"cell_A": [[-5.897, 5.947, 0.0], [-5.998, -5.947, 0.0], [0.0, 0.0, 64.0]], "symbols": "O O Fe Zn O O Fe Fe O O Zn O O Fe Fe O O Zn O O Fe Fe O O Zn O O Fe Fe O O Zn O O Fe Fe O O Zn O O Fe Fe O O Zn O O Fe Fe O O Zn O O Fe Fe O O Zn O O Fe Fe O O Zn O O Fe Fe O O Zn Fe O O O O Fe Zn O O Fe Fe O O Zn O O Fe Fe O O Zn O O Fe Fe O O Zn O O Fe Fe O O Zn O O Fe Fe O O Zn O O Fe Fe O O Zn O O Fe Fe O O Zn O O Fe Fe O O Zn O O Fe Fe O O Zn O O Fe Fe O O Zn Fe O O Se Se Se Se Nb Se Se Se Nb Se Se Se Se Nb Se Se Se Se Se Nb Se Se Se Se Nb Se Se Se Se Se Nb Se Se Se Se Nb Se Se Se Se Se Nb Se Se Se Se Nb Se Se Se Se Se Nb Se Se Se Se Nb Se Se Se Nb Se Se Se Se", "substrate_atoms": 154, "positions_from_the_learned_potential_A": [[-6.12, 0.85, 6.8], [-8.94, -0.25, 6.81], [-4.49, 0.47, 7.17], [-1.49, 0.05, 7.86], [-4.48, 4.22, 8.95], [-4.39, 1.63, 8.89], [-5.95, -3.02, 9.1], [-9.0, -2.92, 9.13], [-7.51, -4.24, 9.12], [-7.44, -1.66, 9.06], [-10.4, -0.07, 10.06], [-8.8, -2.94, 11.05], [-6.12, -2.99, 11.04], [-7.43, -1.48, 11.08], [-1.49, 1.5, 11.09], [-6.1, -0.0, 11.16], [-2.82, 0.0, 11.16], [-4.44, 2.97, 12.14], [-1.48, 1.36, 13.06], [-7.44, -1.36, 13.06], [-8.92, -0.0, 13.14], [-5.9, 5.95, 13.14], [-10.42, -1.36, 13.23], [-4.45, 1.36, 13.23], [-7.46, -2.97, 14.19], [-5.82, 0.0, 15.15], [-9.04, -0.0, 15.15], [-4.45, 1.49, 15.24], [-10.42, -1.49, 15.24], [-3.07, 2.97, 15.32], [-5.8, 2.98, 15.32], [-7.43, -0.0, 16.28], [-4.43, 4.34, 17.25], [-4.44, 1.61, 17.25], [-5.92, 2.97, 17.33], [-8.95, -2.97, 17.33], [-7.47, -4.34, 17.41], [-7.45, -1.61, 17.41], [-10.41, -0.0, 18.38], [-8.82, -2.97, 19.34], [-6.1, -2.98, 19.34], [-7.45, -1.49, 19.42], [-7.47, -4.46, 19.42], [-6.07, -0.0, 19.51], [-2.85, 0.0, 19.51], [-4.44, 2.97, 20.47], [-1.48, 1.36, 21.43], [-7.44, -1.36, 21.43], [-8.92, -0.0, 21.52], [-5.9, 5.95, 21.52], [-10.42, -1.36, 21.6], [-4.45, 1.36, 21.6], [-7.46, -2.97, 22.56], [-5.82, 0.0, 23.53], [-9.04, -0.0, 23.53], [-4.45, 1.49, 23.61], [-10.42, -1.49, 23.61], [-3.07, 2.97, 23.69], [-5.8, 2.98, 23.69], [-7.43, 0.05, 24.6], [-4.43, 4.29, 25.59], [-4.44, 1.65, 25.59], [-5.93, 2.97, 25.71], [-2.96, 2.97, 25.65], [-7.49, -4.35, 25.72], [-7.48, -1.6, 25.71], [-10.44, 0.0, 26.51], [-8.78, -2.97, 27.67], [-6.29, -2.98, 27.59], [-7.52, -1.44, 27.63], [-1.56, 1.43, 27.63], [-6.07, -0.05, 27.93], [-2.86, -0.02, 27.86], [-4.4, 2.95, 29.02], [-4.48, -0.04, 29.26], [-10.16, -1.48, 30.13], [-4.18, 1.43, 30.08], [-6.17, -5.1, 6.8], [-3.0, -0.25, 6.81], [-10.44, 0.47, 7.17], [-7.44, 0.05, 7.86], [-4.53, -1.73, 8.95], [-4.44, -4.32, 8.89], [-5.9, 2.93, 9.1], [-3.05, -2.92, 9.13], [-7.46, 1.71, 9.12], [-7.39, 4.28, 9.06], [-4.46, -0.07, 10.06], [-8.75, 3.0, 11.05], [-6.07, 2.96, 11.04], [-7.38, 4.46, 11.08], [-7.44, 1.5, 11.09], [-0.15, -0.0, 11.16], [-8.77, 0.0, 11.16], [-4.49, -2.97, 12.14], [-7.43, 1.36, 13.06], [-1.49, -1.36, 13.06], [-2.97, -0.0, 13.14], [-5.95, -0.0, 13.14], [-4.47, -1.36, 13.23], [-10.4, 1.36, 13.23], [-7.41, 2.97, 14.19], [-11.77, 0.0, 15.15], [-3.1, -0.0, 15.15], [-4.5, -4.46, 15.24], [-4.47, -1.49, 15.24], [-3.12, -2.98, 15.32], [-5.85, -2.97, 15.32], [-1.49, -0.0, 16.28], [-4.48, -1.61, 17.25], [-4.49, -4.34, 17.25], [-5.97, -2.97, 17.33], [-3.0, -2.97, 17.33], [-7.42, 1.61, 17.41], [-7.4, 4.34, 17.41], [-4.46, -0.0, 18.38], [-8.77, 2.98, 19.34], [-6.04, 2.97, 19.34], [-7.4, 4.46, 19.42], [-7.42, 1.49, 19.42], [-0.12, -0.0, 19.51], [-8.8, 0.0, 19.51], [-4.49, -2.97, 20.47], [-7.43, 1.36, 21.43], [-1.49, -1.36, 21.43], [-2.97, -0.0, 21.52], [-5.95, -0.0, 21.52], [-4.47, -1.36, 21.6], [-10.4, 1.36, 21.6], [-7.41, 2.97, 22.56], [-11.77, 0.0, 23.53], [-3.1, -0.0, 23.53], [-4.5, -4.46, 23.61], [-4.47, -1.49, 23.61], [-3.12, -2.98, 23.69], [-5.85, -2.97, 23.69], [-1.49, -0.06, 24.6], [-4.48, -1.67, 25.61], [-4.49, -4.27, 25.6], [-6.03, -2.98, 25.6], [-8.8, 2.98, 25.63], [-7.37, 1.6, 25.83], [-7.36, 4.34, 25.82], [-4.46, 0.0, 26.53], [-8.66, 2.98, 27.6], [-6.03, 2.98, 27.74], [-7.35, 4.47, 27.89], [-7.37, 1.49, 27.89], [-0.1, 0.04, 27.93], [-8.8, 0.01, 27.87], [-4.53, -2.97, 28.22], [-10.37, -0.04, 29.2], [-4.65, -1.76, 29.72], [-4.46, -4.27, 29.64], [-8.22, -2.02, 57.13], [-8.41, 0.29, 57.2], [-4.07, -3.01, 55.12], [-5.09, 0.1, 55.26], [-7.3, -0.75, 55.14], [-6.32, -3.25, 54.46], [-8.58, 1.12, 53.89], [-2.48, -0.46, 52.96], [-4.92, -1.55, 52.98], [-7.55, -0.88, 52.6], [-4.11, -3.71, 51.69], [-4.12, 0.69, 51.8], [-6.62, 3.34, 51.06], [-3.16, -1.48, 50.64], [-5.61, -2.34, 50.52], [-6.66, 1.67, 49.41], [-1.57, 0.22, 49.23], [-3.5, 3.45, 49.24], [-10.03, -0.24, 49.08], [-5.99, 4.03, 48.46], [-8.56, 3.19, 48.31], [-3.68, -0.36, 48.3], [-6.03, -3.05, 46.95], [-7.05, -0.64, 46.94], [-9.62, -1.5, 46.8], [-5.57, 2.78, 46.17], [-6.11, 5.03, 46.02], [-8.14, -3.63, 46.03], [-8.95, 0.86, 45.85], [-4.05, -0.92, 44.73], [-6.51, -1.91, 44.63], [-8.99, -0.83, 44.2], [-5.59, -4.13, 43.56], [-5.59, 0.26, 43.45], [-8.09, 2.9, 42.81], [-4.67, -1.96, 42.38], [-7.13, -2.95, 42.27], [-8.13, 1.2, 41.16], [-3.04, -0.24, 40.98], [-4.97, 2.99, 40.99], [-5.51, 5.23, 40.83], [-7.46, 3.56, 40.21], [-4.14, -3.23, 40.06], [-5.15, -0.83, 40.05], [-7.5, -3.52, 38.7], [-8.52, -1.11, 38.69], [-5.1, 3.98, 38.55], [-7.04, 2.31, 37.92], [-1.68, -1.39, 37.77], [-3.61, 1.84, 37.78], [-10.42, 0.39, 37.6], [-5.57, -1.46, 36.3], [-8.06, -2.41, 36.36], [-10.48, -1.28, 35.94], [-7.18, -4.63, 35.19], [-7.2, -0.2, 35.22], [-3.88, -3.56, 33.8], [-6.45, -2.41, 33.99], [-2.88, 2.48, 34.11], [-10.28, 0.54, 32.45], [-4.99, -0.75, 32.47], [-3.96, -3.05, 31.15], [-6.48, -3.66, 31.67], [-7.18, -1.23, 31.73], [-7.43, 1.92, 30.61], [-7.53, 4.26, 30.56]], "relaxed_positions_A": [[-6.12, 0.85, 6.8], [-8.94, -0.25, 6.81], [-4.49, 0.47, 7.17], [-1.49, 0.05, 7.86], [-4.48, 4.22, 8.95], [-4.39, 1.63, 8.89], [-5.95, -3.02, 9.1], [-9.0, -2.92, 9.13], [-7.51, -4.24, 9.12], [-7.44, -1.66, 9.06], [-10.4, -0.07, 10.06], [-8.8, -2.94, 11.05], [-6.12, -2.99, 11.04], [-7.43, -1.48, 11.08], [-1.49, 1.5, 11.09], [-6.1, -0.0, 11.16], [-2.82, 0.0, 11.16], [-4.44, 2.97, 12.14], [-1.48, 1.36, 13.06], [-7.44, -1.36, 13.06], [-8.92, 0.0, 13.14], [-5.9, 5.95, 13.14], [-10.42, -1.36, 13.23], [-4.45, 1.36, 13.23], [-7.46, -2.97, 14.19], [-5.82, 0.0, 15.15], [-9.04, -0.0, 15.15], [-4.45, 1.49, 15.24], [-10.42, -1.49, 15.24], [-3.07, 2.97, 15.32], [-5.8, 2.98, 15.32], [-7.43, 0.0, 16.28], [-4.43, 4.34, 17.25], [-4.44, 1.61, 17.25], [-5.92, 2.97, 17.33], [-8.95, -2.97, 17.33], [-7.47, -4.34, 17.41], [-7.45, -1.61, 17.41], [-10.41, 0.0, 18.38], [-8.82, -2.97, 19.34], [-6.1, -2.98, 19.34], [-7.45, -1.49, 19.42], [-7.47, -4.46, 19.42], [-6.07, -0.0, 19.51], [-2.85, 0.0, 19.51], [-4.44, 2.97, 20.47], [-1.48, 1.36, 21.43], [-7.44, -1.36, 21.43], [-8.92, 0.0, 21.52], [-5.9, 5.95, 21.52], [-10.42, -1.36, 21.6], [-4.45, 1.36, 21.6], [-7.46, -2.97, 22.56], [-5.82, 0.0, 23.53], [-9.04, -0.0, 23.53], [-4.45, 1.49, 23.61], [-10.42, -1.49, 23.61], [-3.07, 2.97, 23.69], [-5.8, 2.98, 23.69], [-7.44, 0.05, 24.63], [-4.45, 4.32, 25.61], [-4.46, 1.62, 25.63], [-5.92, 2.99, 25.78], [-2.95, 2.93, 25.77], [-7.47, -4.38, 25.73], [-7.47, -1.56, 25.76], [-10.44, -0.0, 26.58], [-8.84, -2.86, 27.78], [-6.28, -2.98, 27.67], [-7.51, -1.39, 27.68], [-1.63, 1.46, 27.74], [-6.03, -0.04, 27.99], [-2.93, -0.05, 27.93], [-4.39, 3.01, 29.09], [-4.45, -0.03, 29.27], [-10.18, -1.44, 30.24], [-4.2, 1.46, 30.12], [-6.17, -5.1, 6.8], [-3.0, -0.25, 6.81], [-10.44, 0.47, 7.17], [-7.44, 0.05, 7.86], [-4.53, -1.73, 8.95], [-4.44, -4.32, 8.89], [-5.9, 2.93, 9.1], [-3.05, -2.92, 9.13], [-7.46, 1.71, 9.12], [-7.39, 4.28, 9.06], [-4.46, -0.07, 10.06], [-8.75, 3.0, 11.05], [-6.07, 2.96, 11.04], [-7.38, 4.46, 11.08], [-7.44, 1.5, 11.09], [-0.15, -0.0, 11.16], [-8.77, 0.0, 11.16], [-4.49, -2.97, 12.14], [-7.43, 1.36, 13.06], [-1.49, -1.36, 13.06], [-2.97, 0.0, 13.14], [-5.95, 0.0, 13.14], [-4.47, -1.36, 13.23], [-10.4, 1.36, 13.23], [-7.41, 2.97, 14.19], [-11.77, 0.0, 15.15], [-3.1, -0.0, 15.15], [-4.5, -4.46, 15.24], [-4.47, -1.49, 15.24], [-3.12, -2.98, 15.32], [-5.85, -2.97, 15.32], [-1.49, 0.0, 16.28], [-4.48, -1.61, 17.25], [-4.49, -4.34, 17.25], [-5.97, -2.97, 17.33], [-3.0, -2.97, 17.33], [-7.42, 1.61, 17.41], [-7.4, 4.34, 17.41], [-4.46, 0.0, 18.38], [-8.77, 2.98, 19.34], [-6.04, 2.97, 19.34], [-7.4, 4.46, 19.42], [-7.42, 1.49, 19.42], [-0.12, -0.0, 19.51], [-8.8, 0.0, 19.51], [-4.49, -2.97, 20.47], [-7.43, 1.36, 21.43], [-1.49, -1.36, 21.43], [-2.97, 0.0, 21.52], [-5.95, 0.0, 21.52], [-4.47, -1.36, 21.6], [-10.4, 1.36, 21.6], [-7.41, 2.97, 22.56], [-11.77, 0.0, 23.53], [-3.1, -0.0, 23.53], [-4.5, -4.46, 23.61], [-4.47, -1.49, 23.61], [-3.12, -2.98, 23.69], [-5.85, -2.97, 23.69], [-1.48, -0.04, 24.63], [-4.48, -1.66, 25.64], [-4.48, -4.3, 25.64], [-6.04, -3.01, 25.66], [-8.8, 2.98, 25.7], [-7.38, 1.59, 25.85], [-7.36, 4.36, 25.84], [-4.5, -0.02, 26.59], [-8.65, 3.01, 27.7], [-6.04, 2.97, 27.84], [-7.35, 4.55, 27.95], [-7.36, 1.5, 27.96], [-0.03, -0.03, 27.99], [-8.83, 0.02, 27.93], [-4.53, -2.97, 28.32], [-10.37, -0.04, 29.22], [-4.59, -1.77, 29.87], [-4.35, -4.25, 29.77], [-8.31, -2.02, 57.15], [-8.5, 0.29, 57.23], [-4.16, -3.0, 55.14], [-5.18, 0.1, 55.29], [-7.39, -0.75, 55.17], [-6.41, -3.25, 54.49], [-8.68, 1.12, 53.92], [-2.58, -0.46, 52.99], [-5.01, -1.55, 53.01], [-7.64, -0.88, 52.63], [-4.2, -3.71, 51.72], [-4.21, 0.69, 51.82], [-6.71, 3.35, 51.09], [-3.25, -1.48, 50.66], [-5.7, -2.33, 50.54], [-6.75, 1.67, 49.44], [-1.66, 0.23, 49.25], [-3.59, 3.46, 49.27], [-10.12, -0.24, 49.11], [-6.08, 4.03, 48.48], [-8.65, 3.19, 48.33], [-3.77, -0.36, 48.32], [-6.12, -3.04, 46.98], [-7.14, -0.64, 46.96], [-9.71, -1.49, 46.82], [-5.66, 2.78, 46.19], [-6.2, 5.03, 46.04], [-8.23, -3.63, 46.05], [-9.04, 0.87, 45.87], [-4.14, -0.92, 44.75], [-6.6, -1.91, 44.65], [-9.08, -0.83, 44.22], [-5.68, -4.13, 43.58], [-5.68, 0.26, 43.47], [-8.18, 2.9, 42.84], [-4.76, -1.96, 42.4], [-7.22, -2.95, 42.29], [-8.23, 1.2, 41.19], [-3.13, -0.24, 41.0], [-5.06, 2.99, 41.02], [-5.6, 5.24, 40.86], [-7.55, 3.56, 40.24], [-4.23, -3.22, 40.08], [-5.24, -0.83, 40.07], [-7.59, -3.51, 38.73], [-8.61, -1.11, 38.71], [-5.19, 3.99, 38.57], [-7.13, 2.31, 37.94], [-1.77, -1.39, 37.79], [-3.7, 1.85, 37.8], [-10.51, 0.4, 37.62], [-5.66, -1.44, 36.36], [-8.12, -2.41, 36.4], [-10.58, -1.3, 35.97], [-7.25, -4.63, 35.25], [-7.27, -0.2, 35.23], [-3.9, -3.51, 33.93], [-6.5, -2.41, 34.03], [-2.91, 2.48, 34.11], [-10.29, 0.59, 32.56], [-5.05, -0.73, 32.54], [-3.92, -3.02, 31.24], [-6.42, -3.77, 31.75], [-7.23, -1.23, 31.77], [-7.36, 1.99, 30.81], [-7.5, 4.32, 30.75]], "largest_force_eV_per_A": 0.076}, "notes_on_the_results": {"warnings": ["Alone, the slab of ZnFe₂O₄ has states deep in its gap, as a face that isn't fully reconstructed does. Its bare levels, the dipole and the work may therefore be far from a real surface's, and so may the line-up where the crystals hardly bond.", "Alone, the slab of Nb₂Se₉ has states deep in its gap, as a face that isn't fully reconstructed does. Its bare levels, the dipole and the work may therefore be far from a real surface's, and so may the line-up where the crystals hardly bond.", "The joined cell has rearranged, moving an atom of Fe in ZnFe₂O₄ by 1.7 Å and an atom of Se in Nb₂Se₉ by 2.0 Å, and another search could end elsewhere.", "Alone, the slab of ZnFe₂O₄ has rearranged, moving an atom of O by 1.9 Å. Its bare levels are that slab's, and the work is measured against it."]}, "run_times": ["structure search with the learned potential PET-MAD and D3 (220 atoms): 1,488 s on 16 vCPUs (AMD EPYC).", "r²SCAN+rVV10 potentials and edges of a bulk crystal in our DFT code, 2 runs (14 to 22 atoms): 14 to 24 s each on 16 vCPUs (AMD EPYC).", "HSE06 band edges of a bulk crystal in our DFT code (14 atoms): 39 s on 16 vCPUs (Intel Xeon).", "HSE06 band edges of a bulk crystal in our DFT code (22 atoms): 25 s on 60 vCPUs (AMD EPYC).", "r²SCAN+rVV10 relaxation of a slab in our DFT code, 5 runs (66 to 220 atoms): 150 to 3,803 s each on 16 vCPUs (Intel Xeon).", "r²SCAN+rVV10 single point of a slab in our DFT code, 4 runs (66 to 220 atoms): 130 to 478 s each on 16 vCPUs (AMD EPYC, Intel Xeon).", "r²SCAN+rVV10 relaxation of a slab in our DFT code (220 atoms): 1,538 s on 60 vCPUs (Intel Xeon).", "r²SCAN+rVV10 single point of a slab in our DFT code (220 atoms): 408 s on 60 vCPUs (Intel Xeon).", "r²SCAN+rVV10 relaxation of a slab in our DFT code, with no result as it stopped with an error, 3 runs: 2,208 to 3,820 s each on 16 vCPUs (Intel Xeon).", "r²SCAN+rVV10 single point of a slab in our DFT code, with no result as it stopped with an error, 2 runs: 663 to 1,148 s each on 16 vCPUs (Intel Xeon)."]}